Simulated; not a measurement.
{"material": "R-3m Bi₂Te₃(0001) on I222 Ag₂BaSnSe₄(100)", "family": "junctions of semiconductors and insulators", "design": {"substrate": "Ag2BaSnSe4", "film": "Bi2Te3", "fit": 1}, "method": "One abrupt interface between two stoichiometric slabs in vacuum, at 0 K, with the film strained to the substrate. Indices are on the axes of each space group's standard setting. Each crystal was relaxed beforehand in r²SCAN+rVV10 in VASP. The learned potential PET-MAD ranked its faces and endings, and with D3 chose the arrangement, and but for magnetic metals and some other magnets set the film's thinning and inner displacements and each slab's far face, which DFT holds as they are. r²SCAN+rVV10 in our DFT code (PAW, 480 eV, dipole correction) relaxed up to 6 Å on each side of the interface, and the same atoms of each slab alone, for up to three pairs of endings. The values are those of the pair with the highest work of separation less the cost of its two cuts, which is the potential's less what the bare slabs gain in DFT. Band edges are those of the unstrained bulk crystals in HSE06, plus any spin–orbit shift, lined up by the atoms' potentials in each slab's middle, and followed to the interface along any field there. The spin–orbit shifts of Bi₂Te₃ are HSE06's own, on that build. They're how far the whole zone's edges move, against the mean potential, when the coupling is turned on. The spin–orbit shifts of Ag₂BaSnSe₄ are from r²SCAN in VASP.", "check_against_measurements": {"summary": "The valence offsets were compared with published measurements on 103 pairs, whatever face was measured, and the conduction offsets on 40, many of them derived from measured gaps. They were 0.91 and 0.93 eV off (root mean square). Half of the valence offsets were within 0.38 eV, but 19 missed by over 1 eV, and the worst by 3.9 eV. Sorted afterwards, those with a face that is said to be made neutral by a partly filled plane, or with a warning of a field, did no better than predicting no change, and those with a gap of over 6 eV were about 1.2 eV off. The work and the dipole are unchecked. About a fifth of the library was added after this comparison: most of its magnets, ordered alloys and semimetals, every crystal of over 24 atoms, and those with Pr, Nd or a noble gas.", "properties": {"valence offset": {"bar": "missed, with a mean error in a change of 0.92 eV, against a bar of 0.35 and 1.76 for predicting no change", "least_change_taken_as_resolved": "0.95 eV"}, "conduction offset": {"bar": "missed, with a mean error in a change of 0.70 eV, against a bar of 0.35 and 1.42 for predicting no change", "least_change_taken_as_resolved": "0.95 eV"}}}, "known_limit": "Our DFT code often warns that a k-mesh, which is shifted off Γ, lacks the crystal's symmetry. For 107 bulk crystals with that warning, the HSE06 gaps were within 0.1 eV of VASP's. Its effect on the slabs is untested.", "warnings": ["Nothing tests how far the two crystals would react in time, or whether this interface could be grown. Other faces, endings or oxygen contents can give very different values."], "caution": "Some of these results are doubtful; see the notes after them.", "substrate": {"formula": "Ag2BaSnSe4", "space_group": "I222", "lattice_lengths_A": [7.139, 7.479, 8.349], "face": "(100)", "cells_in_the_ending": 1, "outer_planes_before_relaxing": "Se₂, Ag₂BaSn at 1.5 Å, Se₂ at 2.9 Å", "on_the_relaxed_bare_face": "each element's outermost atom lies at a depth of 0.0 Å for Se, 1.3 Å for Sn, 1.6 Å for Ag and 1.7 Å for Ba", "hse06_gap_eV": 0.87, "r2scan_rvv10_gap_without_spin_orbit_coupling_eV": 0.39, "spin_orbit_coupling_included": true, "bare_ionisation_energy_eV": 4.88, "bare_electron_affinity_eV": 4.01}, "film": {"formula": "Bi2Te3", "space_group": "R-3m", "lattice_lengths_A": [4.393, 4.393, 31.582], "face": "(0001)", "cells_in_the_ending": 1, "outer_planes_before_relaxing": "Te, Bi at 1.7 Å", "on_the_relaxed_bare_face": "each element's outermost atom lies at a depth of 0.0 Å for Te and 1.8 Å for Bi", "note": "The lattice lengths are the unstrained crystal's, and the bare levels the strained film's.", "hse06_gap_eV": 0.08, "r2scan_rvv10_gap_without_spin_orbit_coupling_eV": 0.72, "spin_orbit_coupling_included": true, "bare_ionisation_energy_eV": 5.22, "bare_electron_affinity_eV": 5.13}, "fit": "4 cells of Bi₂Te₃(0001) on 1 of Ag₂BaSnSe₄(100), with [10-10] along [010], in 62.4 Å² and 116 atoms; the film is strained by −1.7% and −5.0% in the plane and +3.9% along its normal", "values": {"valence_offset_eV": null, "conduction_offset_eV": null, "work_of_separation_J_per_m2": 0.24, "shortest_distance_across_A": 3.56, "interface_dipole_eV": null, "alignment": null}, "standard_errors": {}, "definitions": {"valence_offset_eV": "The film's valence edge less the substrate's.", "conduction_offset_eV": "The film's conduction edge less the substrate's.", "work_of_separation_J_per_m2": "The energy to part the interface into two relaxed slabs, with the film still strained.", "shortest_distance_across_A": "The shortest distance between an atom of the substrate and one of the film.", "interface_dipole_eV": "How far joining raises the film's levels against the substrate's, from where a common vacuum level puts them."}, "search": ["the learned potential PET-MAD, with D3's dispersion, relaxed 32 placings, and has a work of separation of 0.21 J/m² for this one", "Ag₂BaSnSe₄ ends, before relaxing and in one cell of its face, in Se₂, Ag₂BaSn at 1.5 Å, Se₂ at 2.9 Å", "Bi₂Te₃ ends, before relaxing and in one cell of its face, in Te, Bi at 1.7 Å"], "other_endings": [], "bonding": "shortest distance across 3.56 Å (Te–Se, the film's atom first); contacts within 1.17 times their covalent radii and 0.7 Å of both atoms' shortest: none", "structure": {"cell_A": [[7.479, 0.0, 0.0], [0.0, 8.349, 0.0], [0.0, 0.0, 71.68]], "symbols": "Se Se Ag Ag Ba Sn Se Se Se Se Ag Ag Ba Sn Se Se Se Se Ag Ag Ba Sn Se Se Se Se Ag Ag Ba Sn Se Se Se Se Ag Ag Ba Sn Se Se Se Se Ag Ag Ba Sn Se Se Se Se Ag Ag Ba Sn Se Se Te Bi Te Bi Te Te Bi Te Bi Te Te Bi Te Bi Te Te Bi Te Bi Te Te Bi Te Bi Te Te Bi Te Bi Te Te Bi Te Bi Te Te Bi Te Bi Te Te Bi Te Bi Te Te Bi Te Bi Te Te Bi Te Bi Te Te Bi Te Bi Te", "substrate_atoms": 56, "positions_from_the_learned_potential_A": [[5.2, 1.6, 7.42], [2.29, 6.76, 7.41], [7.22, 1.43, 9.06], [0.27, 6.92, 9.06], [3.73, 4.18, 9.09], [3.74, 0.0, 8.69], [2.15, 1.39, 10.21], [5.33, 6.96, 10.21], [1.54, 5.63, 11.11], [5.93, 2.73, 11.1], [3.79, 6.74, 12.42], [3.68, 1.62, 12.42], [7.48, 0.0, 12.58], [7.48, 4.18, 12.47], [6.0, 5.63, 13.95], [1.48, 2.72, 13.95], [5.22, 1.45, 14.59], [2.26, 6.9, 14.59], [0.0, 2.68, 16.05], [0.0, 5.67, 16.05], [3.74, 4.17, 16.05], [3.74, 0.0, 16.05], [2.26, 1.45, 17.52], [5.22, 6.9, 17.52], [1.48, 5.63, 18.16], [6.0, 2.72, 18.16], [3.74, 6.86, 19.62], [3.74, 1.49, 19.62], [0.0, 0.0, 19.62], [0.0, 4.17, 19.62], [6.0, 5.63, 21.09], [1.48, 2.72, 21.09], [5.22, 1.45, 21.73], [2.26, 6.9, 21.73], [0.0, 2.68, 23.19], [0.0, 5.67, 23.19], [3.74, 4.17, 23.19], [3.74, 0.0, 23.19], [2.26, 1.45, 24.66], [5.22, 6.9, 24.66], [1.48, 5.63, 25.3], [6.0, 2.72, 25.3], [3.71, 6.71, 26.82], [3.76, 1.65, 26.83], [0.0, 8.35, 26.66], [0.0, 4.17, 26.77], [5.93, 5.6, 28.18], [1.55, 2.75, 28.18], [5.31, 1.44, 29.02], [2.18, 6.89, 29.02], [0.21, 1.43, 30.17], [7.29, 6.9, 30.18], [3.75, 4.17, 30.28], [3.75, 8.34, 30.48], [2.23, 1.52, 31.79], [5.26, 6.8, 31.79], [5.03, 6.53, 64.27], [6.31, 0.27, 62.49], [0.11, 6.53, 60.37], [5.13, 6.53, 58.26], [6.4, 0.26, 56.47], [0.09, 6.53, 53.34], [1.36, 0.26, 51.55], [6.36, 0.26, 49.44], [0.15, 6.53, 47.32], [1.41, 0.26, 45.53], [6.32, 0.26, 42.4], [0.11, 6.53, 40.6], [5.14, 6.53, 38.52], [6.43, 0.25, 36.41], [0.25, 6.54, 34.58], [5.03, 2.36, 64.27], [6.31, 4.44, 62.49], [0.11, 2.35, 60.37], [5.13, 2.35, 58.26], [6.4, 4.44, 56.47], [0.09, 2.35, 53.34], [1.36, 4.44, 51.55], [6.36, 4.44, 49.44], [0.15, 2.35, 47.32], [1.41, 4.44, 45.53], [6.32, 4.44, 42.4], [0.11, 2.35, 40.6], [5.14, 2.36, 38.49], [6.42, 4.45, 36.35], [0.18, 2.35, 34.59], [1.29, 0.27, 64.27], [2.57, 2.35, 62.49], [3.85, 0.27, 60.37], [1.39, 0.26, 58.26], [2.66, 2.35, 56.47], [3.83, 0.26, 53.34], [5.09, 2.35, 51.55], [2.62, 2.35, 49.44], [3.89, 0.26, 47.32], [5.15, 2.35, 45.53], [2.58, 2.35, 42.4], [3.85, 0.26, 40.6], [1.42, 0.26, 38.51], [2.67, 2.35, 36.38], [3.98, 0.27, 34.67], [1.29, 4.44, 64.27], [2.57, 6.53, 62.49], [3.85, 4.44, 60.37], [1.39, 4.44, 58.26], [2.66, 6.53, 56.47], [3.83, 4.44, 53.34], [5.09, 6.53, 51.55], [2.62, 6.53, 49.44], [3.89, 4.44, 47.32], [5.15, 6.53, 45.53], [2.58, 6.53, 42.4], [3.85, 4.44, 40.6], [1.37, 4.45, 38.51], [2.68, 6.51, 36.39], [3.93, 4.41, 34.56]], "relaxed_positions_A": [[5.2, 1.6, 7.42], [2.29, 6.76, 7.41], [7.22, 1.43, 9.06], [0.27, 6.92, 9.06], [3.73, 4.18, 9.09], [3.74, 0.0, 8.69], [2.15, 1.39, 10.21], [5.33, 6.96, 10.21], [1.54, 5.63, 11.11], [5.93, 2.73, 11.1], [3.79, 6.74, 12.42], [3.68, 1.62, 12.42], [7.48, 0.0, 12.58], [7.48, 4.18, 12.47], [6.0, 5.63, 13.95], [1.48, 2.72, 13.95], [5.22, 1.45, 14.59], [2.26, 6.9, 14.59], [0.0, 2.68, 16.05], [0.0, 5.67, 16.05], [3.74, 4.17, 16.05], [3.74, 0.0, 16.05], [2.26, 1.45, 17.52], [5.22, 6.9, 17.52], [1.48, 5.63, 18.16], [6.0, 2.72, 18.16], [3.74, 6.86, 19.62], [3.74, 1.49, 19.62], [0.0, 0.0, 19.62], [0.0, 4.17, 19.62], [6.0, 5.63, 21.09], [1.48, 2.72, 21.09], [5.22, 1.45, 21.73], [2.26, 6.9, 21.73], [0.0, 2.68, 23.19], [0.0, 5.67, 23.19], [3.74, 4.17, 23.19], [3.74, 0.0, 23.19], [2.26, 1.45, 24.66], [5.22, 6.9, 24.66], [1.48, 5.63, 25.3], [6.0, 2.72, 25.3], [3.71, 6.7, 26.82], [3.77, 1.65, 26.82], [0.0, 8.35, 26.65], [0.0, 4.17, 26.77], [5.93, 5.6, 28.16], [1.55, 2.74, 28.16], [5.32, 1.42, 29.02], [2.17, 6.91, 29.02], [0.22, 1.42, 30.14], [7.27, 6.91, 30.16], [3.75, 4.16, 30.28], [3.75, 8.33, 30.5], [2.21, 1.52, 31.79], [5.27, 6.8, 31.8], [5.03, 6.54, 64.27], [6.31, 0.27, 62.49], [0.11, 6.53, 60.36], [5.13, 6.53, 58.26], [6.4, 0.27, 56.47], [0.09, 6.53, 53.33], [1.36, 0.27, 51.54], [6.36, 0.27, 49.43], [0.15, 6.53, 47.31], [1.41, 0.27, 45.52], [6.32, 0.27, 42.39], [0.11, 6.53, 40.6], [5.14, 6.53, 38.5], [6.41, 0.26, 36.4], [0.25, 6.55, 34.57], [5.03, 2.36, 64.27], [6.31, 4.45, 62.49], [0.11, 2.36, 60.36], [5.13, 2.36, 58.26], [6.4, 4.44, 56.47], [0.09, 2.36, 53.33], [1.36, 4.44, 51.54], [6.36, 4.44, 49.43], [0.15, 2.36, 47.31], [1.41, 4.44, 45.52], [6.32, 4.44, 42.39], [0.11, 2.36, 40.6], [5.14, 2.37, 38.47], [6.43, 4.45, 36.34], [0.18, 2.36, 34.59], [1.29, 0.27, 64.27], [2.57, 2.36, 62.49], [3.85, 0.27, 60.36], [1.39, 0.27, 58.26], [2.66, 2.36, 56.47], [3.83, 0.27, 53.33], [5.1, 2.36, 51.54], [2.62, 2.36, 49.43], [3.89, 0.27, 47.31], [5.15, 2.36, 45.52], [2.58, 2.36, 42.39], [3.85, 0.27, 40.6], [1.42, 0.26, 38.49], [2.67, 2.35, 36.37], [3.97, 0.28, 34.65], [1.29, 4.45, 64.27], [2.57, 6.53, 62.49], [3.85, 4.45, 60.36], [1.39, 4.44, 58.26], [2.66, 6.53, 56.47], [3.83, 4.44, 53.33], [5.1, 6.53, 51.54], [2.62, 6.53, 49.43], [3.89, 4.44, 47.31], [5.15, 6.53, 45.52], [2.58, 6.53, 42.39], [3.85, 4.44, 40.6], [1.37, 4.45, 38.49], [2.67, 6.52, 36.38], [3.94, 4.42, 34.55]], "largest_force_eV_per_A": 0.015}, "notes_on_the_results": {"warnings": ["Spin–orbit coupling may close or invert Bi₂Te₃'s gap, so its edges may be out by a few tenths of an eV.", "The joined cell has rearranged, moving an atom of Ag in Ag₂BaSnSe₄ by 1.3 Å, and another search could end elsewhere.", "Alone, the slab of Ag₂BaSnSe₄ has rearranged, moving an atom of Ag by 1.3 Å, much as in the joined cell. Its bare levels are that slab's, and the work is measured against it.", "The comparison with measurements had no search of the whole zone, and took every spin–orbit shift from r²SCAN, so it doesn't test how the edges of Bi₂Te₃ are found here."], "why_null": "Values of valence_offset_eV, conduction_offset_eV, interface_dipole_eV and alignment that aren't known to be sound are left out."}, "run_times": ["structure search with the learned potential PET-MAD and D3 (116 atoms): 187 s on 16 vCPUs (AMD EPYC).", "r²SCAN+rVV10 potentials and edges of a bulk crystal in our DFT code, 2 runs (5 to 8 atoms): 7 to 8 s each on 16 vCPUs (AMD EPYC).", "HSE06 band edges of a bulk crystal in our DFT code, 2 runs (5 to 8 atoms): 10 to 16 s each on 16 vCPUs (AMD EPYC).", "r²SCAN+rVV10 relaxation of a slab in our DFT code, 3 runs (56 to 116 atoms): 39 to 178 s each on 16 vCPUs (AMD EPYC).", "r²SCAN+rVV10 single point of a slab in our DFT code, 3 runs (56 to 116 atoms): 99 to 516 s each on 16 vCPUs (AMD EPYC, Intel Xeon).", "HSE06 band edges of Ag₂BaSnSe₄, at listed points and over the zone, in our DFT code (8 atoms): 20 s on 16 vCPUs (AMD EPYC).", "HSE06 band edges of Bi₂Te₃, at listed points and over the zone, in our DFT code (5 atoms): 14 s on 16 vCPUs (AMD EPYC).", "HSE06 band edges of Bi₂Te₃ over the zone, without and with spin–orbit coupling, each started from r²SCAN, in our DFT code (5 atoms): 174 s on 16 vCPUs (Intel Xeon)."]}